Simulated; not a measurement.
{"property": "ideal tensile strength", "host": "Ru", "host_structure": "hcp", "load": "tension along [0 0 0 1]", "guest": "Zr on 1 of 16 Ru sites", "cell": "Ru15Zr", "series": ["The ideal strength of hcp Ru in tension along [0 0 0 1], with a guest on 1 of 16 Ru sites", "The ideal strength of hcp Ru in tension along [0 0 0 1], by its share of Zr on Ru sites"], "definition": "The crystal is stretched along [0 0 0 1], which is z, with its atoms and the other five stresses relaxed. The x axis is along [2 -1 -1 0]. The guests form an ordered, neutral superlattice, whether or not so much would dissolve. Its planes of guests can set the peak, so a random solution's strength may be quite different. The ideal strength is the first peak of the true stress against the engineering strain, along a path that keeps the cell's periodicity and the symmetry that the load leaves. It is an upper bound for a crystal with no defects, and real ones usually fail far below it.", "method": "r²SCAN, PBEsol and RPBE each relaxed the crystal and followed its own path, in VASP 6.6.1 (a patched build), in a cell of 16 atoms with 486 k-points and Methfessel–Paxton smearing of 0.2 eV. All values are from plane waves to 600 eV and the PAW datasets Ru_sv_GW and Zr_sv_GW. Stresses were corrected for the basis's Pulay stress. An optimiser of ours relaxed whatever the load's symmetry leaves free, until what was left should change the stress by about 1% or 0.02 GPa, though a point, even the peak, can be some 6% high where the crystal is about to give way. The highest point was then nudged, within that symmetry, and relaxed again more tightly. A fall of under 2% or 0.12 GPa isn't counted as a peak. The peak is the highest calculated point, so its strain can be off by half a step, and its stress can be about 2% low. The runs had no spin. With no load, the cell was also relaxed from a shake, which found nothing over 0.015 eV lower. The pure host that it's compared with was followed in the same supercell, with only the symmetry of the guest's site, so that it too can give way by a soft phonon that those allow. The pure host's path, on its own usual k-mesh, was tested near its highest stress, and further back if it was unstable there. The test took the phonons by finite displacements (Phonopy), at the 18 wavevectors of a supercell of 36 atoms with 216 k-points, and long waves in every direction from the elastic constants under that stress. It misses instabilities at other wavevectors, and any that has healed by that strain. Wavevectors are in the conventional cell's reciprocal vectors. There is no spin–orbit coupling, zero-point motion or temperature.", "known_errors": "Values of this sort haven't been checked against measurements. In a sample of cases, a finer k-mesh with less smearing moved most peaks by under 1%, but several metals' by up to 7%. Where a curve pauses, the mesh can also decide whether that pause counts as the first peak, and so change the value severalfold. Single points in a second code, our DFT code, on the same structures gave most peak stresses within 2%, and all over 1 GPa within 6%. A metal's first slope is less certain than its peak. In tests of a metal with a guest, the finer mesh moved changes from the pure host of under 20% by up to 2 percentage points, so a smaller change means little.", "doubts": ["Some of these results are doubtful; see the notes after them."], "peak_stress_GPa": {"r2SCAN": 33.0, "PBEsol": 35.7, "RPBE": 29.6}, "agreement": "The methods span 6.1 GPa, or 19% of their mean size.", "strain_at_the_peak_percent": {"r2SCAN": 11.2, "PBEsol": 12.5, "RPBE": 12.5}, "how_the_path_ends": {"r2SCAN, PBEsol and RPBE": "The stress passes through a smooth peak."}, "earlier_instability": "Whether a distortion that the path forbids sets in earlier wasn't tested. In r²SCAN, in the pure host, the path becomes unstable at about 7.2% strain and 34.7 GPa, which is 65% of its highest stress of 53.2 in its own cell, by a soft phonon at q = (0, 0.333, 0). So the guest's cell may not reach its peak either.", "pure_host_peak_stress_on_the_same_k_points_GPa": {"r2SCAN": 45.5, "PBEsol": 47.7, "RPBE": 39.8}, "change_from_the_pure_host_percent": {"r2SCAN": -27.3, "PBEsol": -25.2, "RPBE": -25.8}, "agreement_on_the_change": "The methods agree on the sign. They span 2.1 percentage points, or 8% of their mean size.", "unstrained_crystal": {"space_group": "P-6m2 (187)", "conventional_cell_to_which_the_indices_refer_as_a_mean_over_the_supercell": {"r2SCAN": {"a_ang": 2.726, "c_ang": 4.325, "gamma": 120.0}, "PBEsol": {"a_ang": 2.712, "c_ang": 4.308, "gamma": 120.0}, "RPBE": {"a_ang": 2.757, "c_ang": 4.376, "gamma": 120.0}}, "volume_that_the_guest_adds_good_to_about_1_r2SCAN_ang3": 6.8, "structure_r2SCAN": {"cell_ang": [[5.451, 0.0, 0.0], [-2.726, 4.721, 0.0], [0.0, 0.0, 8.65]], "atoms_ang": ["Ru 1.394 0.769 3.319", "Ru 0.000 1.574 5.406", "Ru 1.394 0.769 7.494", "Ru -1.374 3.928 1.081", "Ru 0.000 3.183 3.319", "Ru -1.403 3.911 5.406", "Ru 0.000 3.183 7.494", "Ru 2.726 1.586 1.081", "Ru 4.057 0.769 3.319", "Ru 2.726 1.619 5.406", "Ru 4.057 0.769 7.494", "Ru 1.374 3.928 1.081", "Ru 2.726 3.147 3.217", "Ru 1.403 3.911 5.406", "Ru 2.726 3.147 7.596", "Zr 0.000 1.574 1.081"]}}, "path_r2SCAN": {"columns": ["strain_percent", "stress_GPa", "energy_meV_per_atom", "volume_change_percent", "strain_along_x_percent", "strain_along_y_percent", "the_Ru–Ru_bond_that_stretches_most_ang"], "rows": ["0.0 | -0.01 | 0.0 | 0.0 | 0.0 | 0.0 | 2.67", "1.0 | 4.86 | 2.1 | 0.5 | -0.2 | -0.2 | 2.687", "2.5 | 11.6 | 12.7 | 1.3 | -0.6 | -0.6 | 2.713", "5.0 | 21.3 | 47.9 | 2.8 | -1.1 | -1.1 | 2.759", "7.5 | 28.7 | 100.9 | 4.3 | -1.5 | -1.5 | 2.823", "8.8 | 31.2 | 132.5 | 5.0 | -1.7 | -1.7 | 2.871", "10.0 | 32.9 | 166.2 | 5.8 | -1.9 | -1.9 | 2.919", "11.2 | 33.0 | 199.9 | 6.5 | -2.2 | -2.2 | 2.992", "12.5 | 32.8 | 234.4 | 7.2 | -2.4 | -2.4 | 3.053", "15.0 | 32.2 | 300.7 | 8.6 | -2.8 | -2.8 | 3.153"]}, "path_PBEsol_strain_percent_and_stress_GPa": "0.0 0.0; 1.0 5.03; 2.5 12.0; 5.0 22.1; 7.5 30.2; 10.0 34.9; 12.5 35.7; 15.0 35.3; 17.5 34.2", "path_RPBE_strain_percent_and_stress_GPa": "0.0 0.0; 1.0 4.34; 2.5 10.4; 5.0 18.9; 7.5 25.6; 10.0 29.0; 12.5 29.6; 15.0 29.2; 17.5 28.2", "at_the_highest_stress_r2SCAN": {"space_group": "P-6m2 (187)", "stresses_xx_yy_zz_yz_xz_xy_GPa_tension_positive": [-0.04, -0.04, 33.0, 0.0, 0.0, 0.0], "bonds_in_the_cell_with_their_lengths_unstrained_and_here_ang": ["6 Ru–Ru: 2.67 to 2.99", "12 Ru–Ru: 2.73 to 3.03", "6 Ru–Zr: 2.76 to 3.04", "12 Ru–Ru: 2.62 to 2.69", "6 Ru–Ru: 2.64 to 2.70", "6 Ru–Ru: 2.65 to 2.71", "3 Ru–Ru: 2.70 to 2.67", "5 more sets", "3 Ru–Ru: 2.81 to 2.73", "6 Ru–Ru: 2.79 to 2.70", "3 Ru–Ru: 2.75 to 2.66"], "structure": {"cell_ang": [[5.333, 0.0, 0.0], [-2.666, 4.618, 0.0], [0.0, 0.0, 9.622]], "atoms_ang": ["Ru 1.352 0.759 3.817", "Ru 0.000 1.539 6.014", "Ru 1.352 0.759 8.211", "Ru -1.330 3.850 1.203", "Ru 0.000 3.100 3.817", "Ru -1.363 3.831 6.014", "Ru 0.000 3.100 8.211", "Ru 2.666 1.536 1.203", "Ru 3.981 0.759 3.817", "Ru 2.666 1.574 6.014", "Ru 3.981 0.759 8.211", "Ru 1.330 3.850 1.203", "Ru 2.666 3.079 3.427", "Ru 1.363 3.831 6.014", "Ru 2.666 3.079 8.600", "Zr 0.000 1.539 1.203"]}}, "notes_on_the_results": {"doubts": ["At the highest stress, r²SCAN has a state with moments of up to 0.4 μB that is 4.5 meV an atom lower. On the same structure its stress is about 30.4 GPa, against 33.0 without spin."]}, "run_times": ["r²SCAN relaxation of the crystal, in VASP, 2 runs (2 atoms): 38 to 491 s each on 16 vCPUs (AMD EPYC).", "r²SCAN relaxations of the crystal with its guest, in VASP (16 atoms): 3,362 s on 32 vCPUs (AMD EPYC).", "r²SCAN relaxations along the path, in VASP, 11 runs (16 atoms): 1,295 to 1,904 s each on 32 vCPUs (AMD EPYC, Intel Xeon).", "r²SCAN relaxations along the path, in VASP (2 atoms): 994 s on 16 vCPUs (AMD EPYC).", "r²SCAN phonons and stiffness of the unstrained crystal, in VASP (36 atoms): 9,406 s on 32 vCPUs (AMD EPYC).", "r²SCAN phonons and stiffness of the strained crystal, in VASP, 4 runs (36 atoms): 5,567 to 13,178 s each on 32 vCPUs (AMD EPYC, Intel Xeon).", "r²SCAN relaxation of the crystal, in VASP (16 atoms): 401 s on 32 vCPUs (Intel Xeon).", "r²SCAN single point at the peak, and a trial of moments, in VASP (16 atoms): 1,318 s on 32 vCPUs (AMD EPYC).", "PBEsol relaxation of the crystal, in VASP, 2 runs (16 atoms): 425 to 868 s each on 32 vCPUs (AMD EPYC).", "PBEsol relaxations along the path, in VASP, 8 runs (16 atoms): 951 to 1,646 s each on 32 vCPUs (AMD EPYC, Intel Xeon).", "RPBE relaxation of the crystal, in VASP, 2 runs (16 atoms): 313 to 869 s each on 32 vCPUs (AMD EPYC).", "RPBE relaxations along the path, in VASP, 8 runs (16 atoms): 1,257 to 1,899 s each on 32 vCPUs (AMD EPYC, Intel Xeon)."]}